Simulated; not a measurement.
{"series": "Planar faults in rock-salt HfC", "what_changes": "the fault or slip", "about": "These values are gathered from the members' own records, and the series may have further members that aren't given here. A pair of members is compared in the methods that have both. The methods disagree on it if two put it in opposite orders, each by more than any stated margin, and it's otherwise too close to tell if one is within that margin. Signs are counted likewise. A percentage is null where the mean size is within the margin. Agreement between methods doesn't show that they're right.", "quantities": [{"quantity": "the fault's energy, in mJ/m²", "methods_and_checks": ["r²SCAN relaxed a member in the DFT code, with plane waves and PAW, and any other functional is a single point on that structure, scaled to its own volume but for HSE06 and TASK. Boundaries of this sort haven't been checked against measurements."], "members": [{"member": "coherent twin boundary through the anions on (1 1 1)", "r2SCAN": 1859.0, "PBEsol": 1914.0, "RPBE": 1713.0, "LDA": 1994.0}, {"member": "coherent twin boundary through the cations on (1 1 1)", "r2SCAN": 917.0, "PBEsol": 820.0, "RPBE": 811.0, "LDA": 831.0}], "agreement": {"margin": 2.0, "all methods": {"on_each_member's_sign": {"agree": 2, "disagree": 0}, "on_each_pair's_order": {"agree": 1, "disagree": 0}}, "PBEsol against r2SCAN": {"on_each_member's_sign": {"agree": 2, "disagree": 0}, "on_each_pair's_order": {"agree": 1, "disagree": 0}, "mean_difference": -21.0, "mean_absolute_difference_as_percent_of_the_mean_size": 5.5, "mean_absolute_difference_in_changes_between_members_as_percent_of_their_mean_size": 16.1}, "RPBE against r2SCAN": {"on_each_member's_sign": {"agree": 2, "disagree": 0}, "on_each_pair's_order": {"agree": 1, "disagree": 0}, "mean_difference": -126.0, "mean_absolute_difference_as_percent_of_the_mean_size": 9.1, "mean_absolute_difference_in_changes_between_members_as_percent_of_their_mean_size": 4.2}, "LDA against r2SCAN": {"on_each_member's_sign": {"agree": 2, "disagree": 0}, "on_each_pair's_order": {"agree": 1, "disagree": 0}, "mean_difference": 24.5, "mean_absolute_difference_as_percent_of_the_mean_size": 8.0, "mean_absolute_difference_in_changes_between_members_as_percent_of_their_mean_size": 23.5}}}]}